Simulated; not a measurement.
{"material": "amorphous Si₉₀Y₁₀ oxide", "family": "silicate, aluminate and oxynitride glasses", "design": {"Al": 0, "Mg": 0, "Sr": 0, "La": 0, "Y": 10, "Sc": 0, "Ta": 0, "Ti": 0, "nitrogen": 0}, "nominal_atomic_percent": {"Si": 30.51, "Y": 3.39, "O": 66.1}, "method": "One small cell of this glass, which a learned potential quenched from the melt. r²SCAN in the DFT code relaxed the atoms without spin, in a cell whose volume the potential had set, and HSE06 was run on the result. A gap lies between a cell's highest filled and lowest empty levels at Γ, so tail and defect states count. The formation energy is from the elements' crystals and O₂ and N₂ molecules, with no correction. The quench is many orders of magnitude faster than any real melt's, and the glass has no hydrogen or pores, so a deposited film may be denser or lighter. This composition may crystallise or unmix when it is really melted.", "check_against_measurements": "None of these values has been checked against measurements.", "atoms_in_the_cell": {"O": 53, "Si": 25, "Y": 2}, "shows_crystalline_order": false, "formation_energy_ev_per_atom": -2.952, "r2scan_gap_ev": 5.195, "hse06_gap_ev": 6.276, "relaxation": {"converged": true, "steps": 7, "energy_change_ev": -0.067, "largest_force_left_ev_per_angstrom": 0.025}, "structure_from_the_learned_potential": {"cubic_cell_side_angstrom": 10.623, "positions_angstrom": {"O": [[10.335, 9.159, 9.905], [10.434, 4.621, 6.777], [1.474, 7.496, 3.253], [1.136, 7.41, 0.696], [1.663, 10.013, 1.086], [4.721, 5.071, 6.214], [6.203, 0.437, 0.56], [3.219, 0.413, 6.363], [7.354, 1.673, 5.124], [7.869, 7.947, 9.542], [6.394, 7.028, 7.247], [2.316, 8.93, 9.459], [10.208, 3.074, 2.132], [8.829, 4.116, 8.951], [4.547, 9.23, 7.896], [8.445, 1.741, 0.857], [2.5, 3.161, 0.052], [9.39, 6.133, 4.892], [3.052, 3.143, 6.849], [8.246, 10.031, 4.298], [7.241, 4.705, 0.252], [3.048, 7.091, 7.799], [6.877, 2.416, 9.545], [8.601, 9.01, 7.581], [6.371, 4.626, 8.25], [10.013, 1.315, 4.801], [6.012, 0.269, 3.223], [8.196, 0.068, 9.537], [8.808, 6.425, 7.501], [0.214, 9.451, 4.401], [6.058, 6.656, 1.417], [7.143, 5.016, 5.633], [0.378, 1.509, 0.098], [9.159, 2.412, 7.008], [1.669, 5.071, 2.267], [4.88, 1.272, 7.796], [9.048, 3.629, 4.586], [3.502, 6.81, 1.649], [2.62, 9.931, 3.473], [0.57, 3.181, 8.744], [5.867, 10.23, 5.78], [2.479, 8.271, 5.486], [2.309, 1.389, 8.737], [0.534, 7.17, 6.716], [3.916, 0.794, 1.721], [1.845, 1.766, 2.686], [9.96, 0.361, 2.375], [4.971, 9.012, 1.628], [7.651, 5.243, 2.949], [5.395, 4.11, 2.031], [4.556, 7.631, 9.994], [2.272, 5.546, 5.809], [3.102, 3.694, 4.281]], "Si": [[6.573, 5.127, 1.681], [2.401, 0.318, 2.221], [6.145, 5.431, 6.858], [1.176, 8.895, 10.616], [3.629, 8.24, 8.799], [7.41, 1.169, 10.413], [1.905, 6.644, 1.946], [3.356, 4.32, 5.749], [9.967, 6.142, 6.445], [7.297, 3.979, 9.437], [1.694, 8.804, 4.168], [4.708, 10.498, 6.901], [2.137, 7.025, 6.467], [9.905, 3.567, 7.911], [7.786, 7.591, 7.917], [8.828, 2.243, 5.443], [9.975, 1.704, 1.369], [6.841, 0.199, 4.608], [9.761, 10.548, 3.929], [4.793, 7.533, 0.985], [1.464, 2.335, 9.795], [8.851, 9.269, 9.222], [5.32, 10.569, 1.795], [3.287, 1.667, 7.477], [8.217, 5.056, 4.44]], "Y": [[3.414, 3.411, 1.945], [0.793, 3.535, 3.71]]}}, "structure_relaxed_by_dft": {"cubic_cell_side_angstrom": 10.623, "positions_angstrom": {"O": [[10.328, 9.186, 9.923], [10.426, 4.591, 6.766], [1.473, 7.512, 3.234], [1.151, 7.423, 0.677], [1.665, 10.02, 1.1], [4.738, 5.072, 6.241], [6.174, 0.445, 0.566], [3.22, 0.428, 6.39], [7.331, 1.652, 5.132], [7.896, 7.926, 9.555], [6.409, 7.04, 7.277], [2.306, 8.977, 9.449], [10.167, 3.061, 2.131], [8.866, 4.063, 8.966], [4.544, 9.256, 7.906], [8.436, 1.723, 0.87], [2.479, 3.18, 0.077], [9.404, 6.113, 4.888], [3.071, 3.149, 6.868], [8.234, 10.028, 4.272], [7.292, 4.719, 0.245], [3.036, 7.124, 7.797], [6.87, 2.42, 9.568], [8.614, 8.996, 7.594], [6.417, 4.626, 8.255], [9.982, 1.316, 4.766], [5.992, 0.252, 3.229], [8.152, 0.049, 9.538], [8.81, 6.396, 7.507], [0.191, 9.445, 4.405], [6.07, 6.671, 1.376], [7.151, 5.043, 5.64], [0.367, 1.518, 0.084], [9.155, 2.394, 6.987], [1.658, 5.088, 2.27], [4.917, 1.282, 7.768], [9.015, 3.623, 4.577], [3.5, 6.786, 1.644], [2.599, 9.951, 3.498], [0.604, 3.125, 8.688], [5.857, 10.207, 5.774], [2.448, 8.272, 5.486], [2.39, 1.392, 8.788], [0.525, 7.147, 6.712], [3.904, 0.796, 1.741], [1.829, 1.776, 2.687], [9.978, 0.342, 2.357], [4.949, 9.002, 1.625], [7.65, 5.269, 2.946], [5.418, 4.136, 1.991], [4.526, 7.644, 9.989], [2.288, 5.546, 5.824], [3.128, 3.7, 4.292]], "Si": [[6.593, 5.15, 1.652], [2.391, 0.331, 2.238], [6.168, 5.442, 6.878], [1.177, 8.914, 10.616], [3.612, 8.271, 8.8], [7.395, 1.162, 10.429], [1.9, 6.653, 1.931], [3.376, 4.319, 5.759], [9.963, 6.108, 6.441], [7.329, 3.97, 9.442], [1.673, 8.809, 4.162], [4.71, 10.51, 6.896], [2.126, 7.024, 6.47], [9.92, 3.526, 7.895], [7.81, 7.578, 7.938], [8.805, 2.235, 5.426], [9.973, 1.689, 1.358], [6.828, 0.183, 4.605], [9.75, 10.543, 3.905], [4.775, 7.528, 0.975], [1.484, 2.332, 9.802], [8.851, 9.266, 9.236], [5.296, 10.56, 1.799], [3.319, 1.681, 7.498], [8.211, 5.065, 4.434]], "Y": [[3.435, 3.445, 1.96], [0.763, 3.54, 3.671]]}}, "run_times": ["a learned potential's quench at 7 K/ps in LAMMPS, 4 melts to a run, 4 runs (399 to 401 atoms): 4,237 to 4,422 s each on 4 vCPUs (AMD EPYC).", "a learned potential's quench of 6 small cells in LAMMPS (80 atoms): 270 s on 4 vCPUs (AMD EPYC).", "r²SCAN relaxation, 6 runs (80 to 82 atoms): 22 to 120 s each on 16 vCPUs (AMD EPYC, Intel Xeon).", "r²SCAN single point, 6 runs (80 to 82 atoms): 7 to 17 s each on 16 vCPUs (AMD EPYC, Intel Xeon).", "HSE06 single point, 6 runs (80 to 82 atoms): 13 to 23 s each on 16 vCPUs (AMD EPYC)."]}